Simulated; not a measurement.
{"material": "R3m RbIO₃(11-20) on Fm-3m PbSe(110)", "family": "junctions of semiconductors and insulators", "design": {"substrate": "PbSe", "film": "RbIO3", "fit": 1}, "method": "One abrupt interface between two stoichiometric slabs in vacuum, at 0 K, with the film strained to the substrate. Indices are on the axes of each space group's standard setting. Each crystal was relaxed beforehand in r²SCAN+rVV10 in VASP. The learned potential PET-MAD ranked its faces and endings, and with D3 chose the arrangement, and but for magnetic metals and some other magnets set the film's thinning and inner displacements and each slab's far face, which DFT holds as they are. r²SCAN+rVV10 in our DFT code (PAW, 480 eV, dipole correction) relaxed up to 6 Å on each side of the interface, and the same atoms of each slab alone, for up to three pairs of endings. The values are those of the pair with the highest work of separation less the cost of its two cuts, which is the potential's less what the bare slabs gain in DFT. Band edges are those of the unstrained bulk crystals in HSE06, plus any spin–orbit shift, lined up by the atoms' potentials in each slab's middle, and followed to the interface along any field there. The spin–orbit shifts of PbSe are HSE06's own, on that build. They're how far the whole zone's edges move, against the mean potential, when the coupling is turned on. The spin–orbit shifts of RbIO₃ are from r²SCAN in VASP.", "check_against_measurements": {"summary": "The valence offsets were compared with published measurements on 103 pairs, whatever face was measured, and the conduction offsets on 40, many of them derived from measured gaps. They were 0.91 and 0.93 eV off (root mean square). Half of the valence offsets were within 0.38 eV, but 19 missed by over 1 eV, and the worst by 3.9 eV. Sorted afterwards, those with a face that is said to be made neutral by a partly filled plane, or with a warning of a field, did no better than predicting no change, and those with a gap of over 6 eV were about 1.2 eV off. The work and the dipole are unchecked. About a fifth of the library was added after this comparison: most of its magnets, ordered alloys and semimetals, every crystal of over 24 atoms, and those with Pr, Nd or a noble gas.", "properties": {"valence offset": {"bar": "missed, with a mean error in a change of 0.92 eV, against a bar of 0.35 and 1.76 for predicting no change", "least_change_taken_as_resolved": "0.95 eV"}, "conduction offset": {"bar": "missed, with a mean error in a change of 0.70 eV, against a bar of 0.35 and 1.42 for predicting no change", "least_change_taken_as_resolved": "0.95 eV"}}}, "known_limit": "Our DFT code often warns that a k-mesh, which is shifted off Γ, lacks the crystal's symmetry. For 107 bulk crystals with that warning, the HSE06 gaps were within 0.1 eV of VASP's. Its effect on the slabs is untested.", "warnings": ["Nothing tests how far the two crystals would react in time, or whether this interface could be grown. Other faces, endings or oxygen contents can give very different values."], "caution": "Some of these results are doubtful; see the notes after them.", "substrate": {"formula": "PbSe", "space_group": "Fm-3m", "lattice_lengths_A": [6.145, 6.145, 6.145], "face": "(110)", "cells_in_the_ending": 1, "outer_planes_before_relaxing": "PbSe, PbSe at 2.2 Å", "on_the_relaxed_bare_face": "each element's outermost atom lies at a depth of 0.0 Å for Se and 0.1 Å for Pb", "hse06_gap_eV": 0.15, "r2scan_rvv10_gap_without_spin_orbit_coupling_eV": 0.57, "spin_orbit_coupling_included": true, "bare_ionisation_energy_eV": 4.69, "bare_electron_affinity_eV": 4.54}, "film": {"formula": "RbIO3", "space_group": "R3m", "lattice_lengths_A": [6.315, 6.315, 7.751], "face": "(11-20)", "cells_in_the_ending": 1, "outer_planes_before_relaxing": "O, RbIO at 1.4 Å, O at 2.8 Å", "on_the_relaxed_bare_face": "each element's outermost atom lies at a depth of 0.0 Å for O, 1.1 Å for I and 1.3 Å for Rb", "note": "The lattice lengths are the unstrained crystal's, and the bare levels the strained film's.", "hse06_gap_eV": 3.59, "r2scan_rvv10_gap_without_spin_orbit_coupling_eV": 3.05, "spin_orbit_coupling_included": true, "bare_ionisation_energy_eV": 6.8, "bare_electron_affinity_eV": 3.21}, "fit": "1 cell of RbIO₃(11-20) on 1 of PbSe(110), with [1-10-1] along [1-10], in 26.7 Å² and 52 atoms; the film is strained by −2.7% and −2.9% in the plane and +1.2% along its normal", "values": {"valence_offset_eV": -2.87, "conduction_offset_eV": 0.56, "work_of_separation_J_per_m2": 0.6, "shortest_distance_across_A": 2.88, "interface_dipole_eV": -0.76, "alignment": "straddling (type I), with the lower conduction edge in PbSe and the higher valence edge in PbSe"}, "standard_errors": {}, "definitions": {"valence_offset_eV": "The film's valence edge less the substrate's.", "conduction_offset_eV": "The film's conduction edge less the substrate's.", "work_of_separation_J_per_m2": "The energy to part the interface into two relaxed slabs, with the film still strained.", "shortest_distance_across_A": "The shortest distance between an atom of the substrate and one of the film.", "interface_dipole_eV": "How far joining raises the film's levels against the substrate's, from where a common vacuum level puts them."}, "search": ["the learned potential PET-MAD, with D3's dispersion, relaxed 32 placings, and has a work of separation of 0.69 J/m² for this one", "PbSe ends, before relaxing and in one cell of its face, in PbSe, PbSe at 2.2 Å", "RbIO₃ ends, before relaxing and in one cell of its face, in O, RbIO at 1.4 Å, O at 2.8 Å"], "other_endings": [], "bonding": "shortest distance across 2.88 Å (O–Pb, the film's atom first); contacts within 1.17 times their covalent radii and 0.7 Å of both atoms' shortest: Rb–Se 3.7 per nm² at 3.43 Å", "structure": {"cell_A": [[4.345, 0.0, 0.0], [0.0, 6.145, 0.0], [0.0, 0.0, 56.0]], "symbols": "Pb Se Pb Se Pb Se Pb Se Pb Se Pb Se Pb Se Pb Se Pb Se Pb Se Pb Se O Rb I O O O Rb I O O O Rb I O O O Rb I O O O Rb I O O O Rb I O O", "substrate_atoms": 22, "positions_from_the_learned_potential_A": [[0.0, 0.2, 7.09], [4.34, 2.99, 7.05], [2.17, 3.08, 9.0], [2.17, 6.14, 9.02], [0.0, 0.03, 11.41], [0.0, 3.04, 11.41], [2.17, 3.07, 13.49], [2.17, 0.0, 13.49], [0.0, 0.0, 15.66], [0.0, 3.07, 15.66], [2.17, 3.07, 17.83], [2.17, 0.0, 17.83], [0.0, 0.0, 20.01], [0.0, 3.07, 20.01], [2.17, 3.07, 22.18], [2.17, 0.0, 22.18], [0.01, 0.01, 24.34], [0.01, 3.06, 24.25], [2.18, 3.06, 26.66], [2.16, 6.13, 26.55], [0.01, 0.09, 28.61], [0.02, 3.01, 28.64], [2.14, 2.47, 48.95], [4.33, 1.02, 47.67], [2.22, 3.9, 47.84], [4.03, 4.22, 47.78], [2.01, 3.03, 46.25], [2.06, 6.03, 46.0], [4.29, 4.17, 44.54], [2.19, 1.01, 44.56], [4.01, 1.22, 44.56], [2.06, 5.92, 43.2], [2.06, 2.84, 42.65], [4.29, 1.13, 41.33], [2.15, 4.11, 41.33], [3.94, 4.41, 41.33], [2.06, 2.85, 40.0], [2.06, 5.91, 39.45], [4.29, 4.2, 38.13], [2.15, 1.04, 38.13], [3.94, 1.33, 38.14], [2.06, 5.92, 36.81], [2.06, 2.84, 36.25], [4.28, 1.13, 34.99], [2.18, 4.11, 34.94], [4.0, 4.32, 34.91], [2.04, 3.02, 33.46], [1.97, 0.0, 33.11], [4.29, 4.29, 31.89], [2.2, 1.13, 31.68], [4.03, 1.25, 31.76], [2.09, 6.01, 30.33]], "relaxed_positions_A": [[0.0, 0.2, 7.09], [4.34, 2.99, 7.05], [2.17, 3.08, 9.0], [2.17, 6.14, 9.02], [0.0, 0.03, 11.41], [0.0, 3.04, 11.41], [2.17, 3.07, 13.49], [2.17, 0.0, 13.49], [0.0, 0.0, 15.66], [0.0, 3.07, 15.66], [2.17, 3.07, 17.83], [2.17, 0.0, 17.83], [0.0, 0.0, 20.01], [0.0, 3.07, 20.01], [2.17, 3.07, 22.18], [2.17, 0.0, 22.18], [0.0, 0.01, 24.27], [0.0, 3.02, 24.33], [2.17, 3.02, 26.66], [2.17, 6.08, 26.54], [0.01, 0.01, 28.52], [0.0, 2.91, 28.7], [2.13, 2.65, 48.99], [4.31, 1.2, 47.71], [2.2, 4.08, 47.88], [4.01, 4.4, 47.82], [1.99, 3.21, 46.29], [2.04, 6.21, 46.04], [4.27, 4.35, 44.59], [2.17, 1.19, 44.6], [3.99, 1.4, 44.6], [2.04, 6.1, 43.24], [2.04, 3.02, 42.69], [4.27, 1.31, 41.37], [2.13, 4.29, 41.37], [3.92, 4.59, 41.37], [2.04, 3.03, 40.05], [2.04, 6.09, 39.49], [4.27, 4.38, 38.17], [2.13, 1.22, 38.17], [3.92, 1.51, 38.18], [2.04, 6.1, 36.85], [2.04, 3.02, 36.29], [4.28, 1.25, 34.95], [2.18, 4.24, 34.95], [3.99, 4.45, 34.96], [2.05, 3.11, 33.53], [1.97, 0.08, 33.15], [4.32, 4.3, 31.84], [2.23, 1.12, 31.68], [4.04, 1.28, 31.86], [2.15, 5.95, 30.43]], "largest_force_eV_per_A": 0.023}, "notes_on_the_results": {"warnings": ["Spin–orbit coupling may close or invert PbSe's gap, so its edges may be out by a few tenths of an eV.", "The comparison with measurements had no search of the whole zone, and took every spin–orbit shift from r²SCAN, so it doesn't test how the edges of PbSe are found here."]}, "run_times": ["structure search with the learned potential PET-MAD and D3 (52 atoms): 98 s on 16 vCPUs (Intel Xeon).", "r²SCAN+rVV10 potentials and edges of a bulk crystal in our DFT code, 2 runs (2 to 5 atoms): 4 to 5 s each on 16 vCPUs (AMD EPYC).", "HSE06 band edges of a bulk crystal in our DFT code, 2 runs (2 to 5 atoms): 6 to 7 s each on 16 vCPUs (AMD EPYC).", "r²SCAN+rVV10 relaxation of a slab in our DFT code, 3 runs (22 to 52 atoms): 33 to 247 s each on 16 vCPUs (AMD EPYC, Intel Xeon).", "r²SCAN+rVV10 single point of a slab in our DFT code, 3 runs (22 to 52 atoms): 31 to 76 s each on 16 vCPUs (AMD EPYC, Intel Xeon).", "HSE06 band edges of PbSe, at listed points and over the zone, in our DFT code (2 atoms): 9 s on 16 vCPUs (Intel Xeon).", "HSE06 band edges of PbSe over the zone, without and with spin–orbit coupling, each started from r²SCAN, in our DFT code (2 atoms): 41 s on 16 vCPUs (Intel Xeon).", "HSE06 band edges of RbIO₃, at listed points and over the zone, in our DFT code (5 atoms): 15 s on 16 vCPUs (Intel Xeon)."]}